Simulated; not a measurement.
{"formula": "Pa2CmO6", "space_group": "P-3m1", "property": "Bader charges", "method": {"name": "r²SCAN, with Bader's analysis of the density", "program": "our DFT code", "known_error": "In our tests on over 100 crystals, our DFT code's and VASP's mean charges of an element differed by 0.01 e in the median, and by about 0.3 e at most, in perchlorates, where our DFT code's match a calculation with all the electrons."}, "notes": ["A Bader charge is not an oxidation state: in a salt it's usually smaller, and in an alloy it also counts how the atoms share the space.", "Our own script averages the atoms' charges, and gives any maximum of the density on a bond between two like atoms of a non-metal or metalloid to those atoms.", "Electrons between the atoms, as in an electride, count as an atom's unless the density has a maximum there.", "The values leave out spin–orbit coupling.", "The remaining notes are on the crystal's structure and ground state.", "Nearly all the compounds of Cm from which the hull is built are copies of like elements' compounds, so a missing competing phase is likelier than usual.", "Few compounds of Pa have been made, so a missing competing phase is likelier than usual.", "A partly filled 5f shell has several states in r²SCAN, and a calculation can end in one that is up to 0.1 eV per atom above the lowest, with another gap and another ranking of the magnetic orders.", "r²SCAN can give a metal moments that are too large, or that the real one lacks, and can choose the wrong order."], "caution": "The crystal's structure or ground state is in some doubt; see the notes after the results.", "structure": {"cell": {"a": 3.89, "c": 9.399}, "sites": [["Pa", "2d", "1/3", "2/3", 0.3317], ["Cm", "1a", 0, 0, 0], ["O", "2c", 0, 0, 0.2664], ["O", "2d", "1/3", "2/3", 0.0996], ["O", "2d", "1/3", "2/3", 0.5816]], "relaxed_in": "r²SCAN", "starting_structure": "a guess, made by putting other elements into another crystal's structure, with its cell estimated from like compounds, by learned potentials and a fit to DFT's volumes"}, "values": {"mean_charges_e": {"Pa": 2.85, "Cm": 2.16, "O": -1.31}, "mean_basin_volumes_Å3": {"Pa": 15.7, "Cm": 16.5, "O": 12.6}}, "ground_state": {"method": "r²SCAN", "program": "our DFT code", "energy_above_hull_meV_per_atom": 6, "magnetic_order": "ferrimagnetic"}, "notes_on_the_results": {"notes": ["The remaining notes are on the crystal's structure and ground state.", "The ground state's moments on protactinium are the spins alone, without the orbital moments that spin–orbit coupling brings. The real moments on protactinium, and their order, may be quite different, or they may vanish.", "A distortion to a lower symmetry strains the crystal by up to 0.5% and shifts atoms by up to 0.01 Å, which is averaged out in the structure that is given.", "r²SCAN puts the filled 5f levels of protactinium too high and the empty ones too low, which can close a gap, and then makes its magnetic order unreliable. Such salts are usually insulators, so the real crystal may well have a gap.", "Spin–orbit coupling takes the ground state's density of states at the Fermi level from 0.32 to 0.48 per eV per atom."]}, "run_times": {"this_property": ["Our DFT code, r²SCAN single point with Bader charges (18 atoms, 486 k-points, spin-polarised): 3.7 min on 16 vCPUs (Intel Xeon)."]}}